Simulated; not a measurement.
{"subject": "Diffusion of P along the coincidence interface of Rh(111) with N-terminated TiN(111)", "series": ["Solutes and the host's own atoms diffusing along the coincidence interface of Rh(111) with N-terminated TiN(111), in which the moving element changes", "Diffusion of P along interfaces of Rh (fcc), in which the liner or cap changes"], "method": "Plane-wave PAW r²SCAN, at a cutoff of 510 eV, with no spin–orbit coupling, zero-point energy, tunnelling or entropy. The periodic cell has 187 sites and one defect, 10.7 Å from its images. Its size is fixed, as are the atoms at its second interface, 12.7 Å away through the Rh and 9.0 Å on the other side. The perfect crystal's cell has 108 sites, and meshes that are about as dense. A learned potential proposed the defect's forms and the hops between them, some of several atoms at once, from 4.5 Å into the Rh, where heights are negative, to 1.0 Å beyond the interface. The guest wasn't tried on the sites of the TiN or inside that, where it may lie lower. An optimiser of ours then relaxed on r²SCAN's forces the forms that might be lowest, and the forms and saddles of the lowest routes, aiming at 0.03 eV/Å, on 4 k-points and with a Gaussian smearing of 0.25 eV. Those runs had no spin. Hops in which atoms pass from site to site in a ring round the cell were left out. Each relaxed hop was traced from end to end, in steps that move no atom by more than about 1 Å, so a short one may have no points but its ends and its top. No frequencies were calculated. Each energy is a single point on 25 k-points, with a search for lower electronic states, extrapolated from a smearing of 0.15 eV. There the program solves a few k-points and interpolates to the rest, and the search's trials take a coarser mesh. The other methods are such single points on r²SCAN's deciding structures, on 25 k-points, scaled to their own volume of Rh: PBEsol (480 eV, lengths × 0.9943) and RPBE (480 eV, lengths × 1.0142). Lengths, charges and moments are r²SCAN's. A route is a chain of hops that carries P on without end, at least partly along the named direction, and its migration barrier is its highest point over that defect's lowest form. A guest and its vacancy or extra atom travel together, within about half the cell's width, so routes on which they part are left out. Each activation energy counts from the lowest state in its own cell, so where the interface binds the mover it can have a higher one than the crystal and still carry more. An activation energy adds the cost of forming that defect from the lowest state of P in the same cell, with the host's atoms taken from or given to the perfect crystal.", "known_errors": "In random cases without a gap, a second search, twice as hard and on another potential, changed the easiest direction's value by 0.03 eV on average (2% of the mean value), and by over 0.1 eV in 4 of 32, and the other direction's by 0.02 eV on average (1% of the mean value), and by over 0.1 eV in 3 of 32. In tests, mostly of metals' grain boundaries, a new search in a cell of about twice the area changed the easiest direction's value by 0.15 eV on average (8% of the mean value), and by over 0.1 eV in 7 of 12, and the other direction's by 0.13 eV on average (6% of the mean value), and by over 0.1 eV in 3 of 11. One ordered boundary or interface at 0 K isn't a real one, which is more disordered and has many routes.", "lab_check": "This sort missed its lab check, of activation energies along wires' interfaces. Differences between liners or caps were off by 0.39 eV, or 128% of their measured size. Real liners and caps are often amorphous, and ours are crystals.", "clean_interface": {"method": "r²SCAN", "surface_cells_of_wire_and_partner": [16, 13], "angle_between_their_shortest_lattice_vectors_deg": 13.9, "wire_strain_percent": 0, "partner_principal_strains_percent": [-0.4, -0.4], "wire_thickness_A": 12.7, "partner_thickness_A": 8.9, "wire_atoms_in_a_full_layer": 16, "wire_atoms_added_at_the_interface": 0, "wires_outer_layers": [{"atoms": 16, "spacing_from_the_partners_first_layer_A": 1.83}], "pairs_across_the_interface": {"Rh-N": {"shortest_A": 1.98, "within_2.56_A": {"pairs_per_nm2": 19.0, "mean_A": 2.12}}, "Rh-Ti": {"shortest_A": 2.86, "within_3.62_A": {"pairs_per_nm2": 33.0, "mean_A": 3.22}}}, "work_of_separation_J_m2": 2.13, "work_of_parting_one_layer_within_the_wire_J_m2": 4.41, "found_by": "learned potentials' searches over translations and the number of the wire's atoms, with the lowest forms relaxed in r²SCAN. The orientation and termination were chosen, and the interface was kept sharp."}, "in_the_perfect_crystal": [{"defect": "P on a site", "searched": {"PET-MAD": {"starts": 5, "forms": 1}, "r²SCAN": {"forms": 1}}, "forms": [{"form": "A", "P": {"neighbours_A": {"Rh": [2.61, 2.62, 2.63, 2.64, 2.65, 2.67, 2.67, 2.68, 2.68, 2.7, 2.71, 2.71]}, "next_atom_beyond_those_A": 3.76, "Voronoi_volume_A3": 13.4, "from_the_nearest_Rh_site_A": 0.06, "Bader_charge_e": -0.1}, "over_the_lowest_form_eV": {"r²SCAN": 0.0}}], "lowest_form_over_the_lowest_state_of_P_here_eV": {"r²SCAN": 0.0, "PBEsol": 0.0, "RPBE": 0.0}}, {"defect": "P in place of Rh, with one Rh vacancy", "searched": {"PET-MAD": {"starts": 20, "forms": 6, "paths": 21}, "r²SCAN": {"forms": 1, "paths": 2, "further_tops_looked_at": 1}}, "forms": [{"form": "A", "P": {"neighbours_A": {"Rh": [2.26, 2.26, 2.27, 2.27]}, "next_atom_beyond_those_A": 3.0, "Voronoi_volume_A3": 16.0, "from_the_nearest_Rh_site_A": 1.33, "Bader_charge_e": 0.22}, "emptiest_Rh_site_before_it_was_emptied": {"neighbours_A": {"Rh": [2.69, 2.69, 2.69, 2.69, 2.69, 2.69, 2.69, 2.69, 2.69, 2.69, 2.69, 2.69]}, "next_atom_beyond_those_A": 3.8, "Voronoi_volume_A3": 13.7}, "nearest_atom_to_that_site_now_A": 1.35, "P_to_that_A": 1.35, "over_the_lowest_form_eV": {"r²SCAN": 0.0}}], "lowest_form_over_the_lowest_state_of_P_here_eV": {"r²SCAN": 1.33, "PBEsol": 1.72, "RPBE": 1.25}, "main_hops": [{"hop": 1, "between_forms": ["A", "A"], "atoms_that_move_A": [["Rh", 2.58], ["Rh", 2.58], ["P", 1.9]], "P_at_the_top": {"neighbours_A": {"Rh": [2.22, 2.33, 2.33, 2.41, 2.41, 2.62, 2.67, 2.68]}, "next_atom_beyond_those_A": 2.91, "Voronoi_volume_A3": 12.1, "Bader_charge_e": 0.1}, "top_over_its_two_ends_eV": {"r²SCAN": [0.75, 0.75]}, "top_over_the_lowest_form_eV": {"r²SCAN": 0.75}}], "lowest_route_in_any_direction": {"hops_in_a_repeat": 2, "repeat_A": 3.8, "highest_hop": 1, "migration_barrier_eV": {"r²SCAN": 0.75, "PBEsol": 0.79, "RPBE": 0.65}}}, {"defect": "P as an interstitial, or on a site beside an interstitial Rh atom", "searched": {"PET-MAD": {"starts": 41, "forms": 2, "paths": 21}, "r²SCAN": {"forms": 2, "paths": 3}}, "forms": [{"form": "A", "P": {"neighbours_A": {"Rh": [2.15, 2.15, 2.15, 2.15, 2.15, 2.15]}, "next_atom_beyond_those_A": 3.33, "Voronoi_volume_A3": 9.9, "from_the_nearest_Rh_site_A": 1.9, "Bader_charge_e": 0.57}, "over_the_lowest_form_eV": {"r²SCAN": 0.0}}, {"form": "B", "P": {"neighbours_A": {"Rh": [2.06, 2.06, 2.06, 2.06]}, "next_atom_beyond_those_A": 3.16, "Voronoi_volume_A3": 11.9, "from_the_nearest_Rh_site_A": 1.64, "Bader_charge_e": 0.93}, "over_the_lowest_form_eV": {"r²SCAN": 2.03}}], "lowest_form_over_the_lowest_state_of_P_here_eV": {"r²SCAN": 1.03, "PBEsol": 1.43, "RPBE": 0.8}, "main_hops": [{"hop": 1, "between_forms": ["A", "B"], "atoms_that_move_A": [["P", 1.64]], "P_at_the_top": {"neighbours_A": {"Rh": [2.03, 2.03, 2.03, 2.19]}, "next_atom_beyond_those_A": 2.81, "Voronoi_volume_A3": 11.4, "Bader_charge_e": 0.9}, "top_over_its_two_ends_eV": {"r²SCAN": [2.13, 0.11]}, "top_over_the_lowest_form_eV": {"r²SCAN": 2.13}}], "lowest_route_in_any_direction": {"hops_in_a_repeat": 2, "repeat_A": 2.69, "highest_hop": 1, "migration_barrier_eV": {"r²SCAN": 2.13, "PBEsol": 2.21, "RPBE": 1.97}}}], "at_the_interface": [{"defect": "P on a site", "searched": {"PET-MAD": {"starts": 28, "forms": 12}, "r²SCAN": {"forms": 1}}, "forms": [{"form": "A", "P": {"height_A": -1.5, "neighbours_A": {"Rh": [2.29, 2.3, 2.31, 2.31, 2.32, 2.63, 2.85, 2.9, 2.96], "N": [2.93, 2.93]}, "next_atom_beyond_those_A": 3.47, "Voronoi_volume_A3": 12.5, "from_the_nearest_Rh_site_A": 0.65, "Bader_charge_e": 0.19}, "over_the_lowest_form_eV": {"r²SCAN": 0.0}}], "lowest_form_over_the_lowest_state_of_P_here_eV": {"r²SCAN": 0.0, "PBEsol": 0.0, "RPBE": 0.01}}, {"defect": "P in place of Rh, with one Rh vacancy", "searched": {"PET-MAD": {"starts": 292, "forms": 259, "paths": 243}, "r²SCAN": {"forms": 20, "paths": 14, "further_tops_looked_at": 9}}, "forms": [{"form": "A", "P": {"height_A": -1.45, "neighbours_A": {"Rh": [2.31, 2.33, 2.33, 2.35, 2.36, 2.37]}, "next_atom_beyond_those_A": 2.86, "Voronoi_volume_A3": 12.3, "from_the_nearest_Rh_site_A": 0.58, "Bader_charge_e": 0.19}, "emptiest_Rh_site_before_it_was_emptied": {"height_A": -0.93, "neighbours_A": {"N": [2.14]}, "next_atom_beyond_those_A": 2.58, "Voronoi_volume_A3": 13.0}, "nearest_atom_to_that_site_now_A": 2.12, "P_to_that_A": 4.45, "over_the_lowest_form_eV": {"r²SCAN": 0.0}}, {"form": "B", "P": {"height_A": -1.43, "neighbours_A": {"Rh": [2.31, 2.31, 2.31, 2.36, 2.38, 2.38]}, "next_atom_beyond_those_A": 2.85, "Voronoi_volume_A3": 12.6, "from_the_nearest_Rh_site_A": 0.57, "Bader_charge_e": 0.19}, "emptiest_Rh_site_before_it_was_emptied": {"height_A": -0.86, "neighbours_A": {"N": [2.24, 2.27]}, "next_atom_beyond_those_A": 2.58, "Voronoi_volume_A3": 12.8}, "nearest_atom_to_that_site_now_A": 2.18, "P_to_that_A": 2.66, "over_the_lowest_form_eV": {"r²SCAN": 0.05}}, {"form": "C", "P": {"height_A": -1.45, "neighbours_A": {"Rh": [2.31, 2.33, 2.34, 2.35, 2.36, 2.38]}, "next_atom_beyond_those_A": 2.87, "Voronoi_volume_A3": 12.3, "from_the_nearest_Rh_site_A": 0.58, "Bader_charge_e": 0.19}, "emptiest_Rh_site_before_it_was_emptied": {"height_A": -0.93, "neighbours_A": {"N": [2.14]}, "next_atom_beyond_those_A": 2.58, "Voronoi_volume_A3": 13.0}, "nearest_atom_to_that_site_now_A": 2.16, "P_to_that_A": 4.92, "over_the_lowest_form_eV": {"r²SCAN": 0.09}}, {"form": "D", "P": {"height_A": -1.45, "neighbours_A": {"Rh": [2.29, 2.3, 2.34, 2.35, 2.39, 2.4]}, "next_atom_beyond_those_A": 2.83, "Voronoi_volume_A3": 12.7, "from_the_nearest_Rh_site_A": 0.65, "Bader_charge_e": 0.19}, "emptiest_Rh_site_before_it_was_emptied": {"height_A": -0.93, "neighbours_A": {"N": [2.14]}, "next_atom_beyond_those_A": 2.58, "Voronoi_volume_A3": 13.0}, "nearest_atom_to_that_site_now_A": 2.02, "P_to_that_A": 2.56, "host_atoms_well_off_their_sites": 1, "over_the_lowest_form_eV": {"r²SCAN": 0.31}}, {"form": "E", "P": {"height_A": -1.5, "neighbours_A": {"Rh": [2.23, 2.27, 2.27, 2.37, 2.41, 2.5]}, "next_atom_beyond_those_A": 2.89, "Voronoi_volume_A3": 13.0, "from_the_nearest_Rh_site_A": 0.68, "Bader_charge_e": 0.21}, "emptiest_Rh_site_before_it_was_emptied": {"height_A": -0.91, "neighbours_A": {"N": [2.13, 2.68, 2.76], "Rh": [2.61, 2.64, 2.66, 2.68, 2.68, 2.7, 2.71, 2.75, 2.81], "Ti": [2.86]}, "next_atom_beyond_those_A": 3.67, "Voronoi_volume_A3": 12.9}, "nearest_atom_to_that_site_now_A": 2.19, "P_to_that_A": 2.72, "over_the_lowest_form_eV": {"r²SCAN": 0.33}}, {"form": "F", "P": {"height_A": -1.47, "neighbours_A": {"Rh": [2.24, 2.24, 2.3, 2.33, 2.39, 2.45]}, "next_atom_beyond_those_A": 2.82, "Voronoi_volume_A3": 12.5, "from_the_nearest_Rh_site_A": 0.65, "Bader_charge_e": 0.23}, "emptiest_Rh_site_before_it_was_emptied": {"height_A": -0.93, "neighbours_A": {"N": [2.0]}, "next_atom_beyond_those_A": 2.64, "Voronoi_volume_A3": 13.1}, "nearest_atom_to_that_site_now_A": 1.98, "P_to_that_A": 2.59, "over_the_lowest_form_eV": {"r²SCAN": 0.77}}], "lowest_form_over_the_lowest_state_of_P_here_eV": {"r²SCAN": 0.12, "PBEsol": 0.46, "RPBE": 0.0}, "main_hops": [{"hop": 1, "between_forms": ["one that isn't listed", "one that isn't listed"], "atoms_that_move_A": [["P", 1.94]], "P_at_the_top": {"height_A": -1.08, "neighbours_A": {"N": [2.14], "Rh": [2.3, 2.37, 2.39, 2.46, 2.58, 2.65]}, "next_atom_beyond_those_A": 2.92, "Voronoi_volume_A3": 12.6, "Bader_charge_e": 0.29}, "top_over_the_lowest_form_eV": {"r²SCAN": 1.01}}, {"hop": 2, "between_forms": ["B", "E"], "atoms_that_move_A": [["P", 2.44]], "P_at_the_top": {"height_A": -1.52, "neighbours_A": {"Rh": [2.14, 2.16, 2.28, 2.36, 2.6], "N": [2.7]}, "next_atom_beyond_those_A": 3.08, "Voronoi_volume_A3": 14.6, "Bader_charge_e": 0.32}, "top_over_its_two_ends_eV": {"r²SCAN": [1.0, 0.72]}, "top_over_the_lowest_form_eV": {"r²SCAN": 1.05}}, {"hop": 3, "between_forms": ["F", "D"], "atoms_that_move_A": [["Rh", 2.47], ["Rh", 1.05], ["Rh", 0.85]], "Rh_at_the_top": {"height_A": -0.76, "neighbours_A": {"P": [2.19], "N": [2.21, 2.25]}, "next_atom_beyond_those_A": 2.7, "Voronoi_volume_A3": 14.7, "Bader_charge_e": 0.27}, "top_over_its_two_ends_eV": {"r²SCAN": [0.36, 0.83]}, "top_over_the_lowest_form_eV": {"r²SCAN": 1.13}}], "lowest_route_along_[-101]": {"hops_in_a_repeat": 19, "repeat_A": {"[-101]": 5.38, "[1-21]": 9.31}, "highest_hop": 3, "migration_barrier_eV": {"r²SCAN": 1.13, "PBEsol": 0.81, "RPBE": 1.19}}, "lowest_route_along_[1-21]": {"hops_in_a_repeat": 19, "repeat_A": {"[-101]": 5.38, "[1-21]": 9.31}, "highest_hop": 3, "migration_barrier_eV": {"r²SCAN": 1.13, "PBEsol": 0.81, "RPBE": 1.19}}}, {"defect": "P as an interstitial, or on a site beside an interstitial Rh atom", "not_calculated": "The learned potential put this defect's forms, and any routes that it found, over 1 eV above another's."}], "result": {"in the perfect crystal": {"carried_in_r²SCAN_by": "P in place of Rh, with one Rh vacancy", "activation_energy_eV": {"r²SCAN": 2.07, "PBEsol": 2.51, "RPBE": 1.9}}, "along [-101]": {"carried_in_r²SCAN_by": "P in place of Rh, with one Rh vacancy", "activation_energy_eV": {"r²SCAN": 1.25, "PBEsol": 1.27, "RPBE": 1.19}}, "along [1-21]": {"carried_in_r²SCAN_by": "P in place of Rh, with one Rh vacancy", "activation_energy_eV": {"r²SCAN": 1.25, "PBEsol": 1.27, "RPBE": 1.19}}, "segregation_energy_eV_negative_if_bound": {"r²SCAN": -1.02, "PBEsol": -0.56, "RPBE": -1.11}, "easiest_top_over_the_lowest_state_in_the_perfect_crystal_eV": {"r²SCAN": 0.24, "PBEsol": 0.71, "RPBE": 0.07}, "easiest_direction_less_the_perfect_crystal_eV": {"r²SCAN": -0.82, "PBEsol": -1.24, "RPBE": -0.71}, "agreement": "The methods agree on the sign. In r²SCAN, PBEsol and RPBE the activation energy is lower along the interface. They span 0.53 eV, or 43% of the largest.", "with_the_segregation_energy_counted": {"about": "That difference plus the segregation energy is the change in the activation energy of the flux of P, while it's dilute and in equilibrium with the perfect crystal. A strongly bound one soon fills its sites, and then gains less.", "easiest_direction_less_the_perfect_crystal_eV": {"r²SCAN": -1.84, "PBEsol": -1.8, "RPBE": -1.83}, "agreement": "The methods agree on the sign. In r²SCAN, PBEsol and RPBE that flux has a lower activation energy along the interface. They span 0.04 eV, or 2% of the largest."}, "log10_rates": {"about": "The common logarithm of (kT/h) exp(−E/kT), per second, with that activation energy as E. The prefactor is assumed, and entropies and correlation are left out, so it may be off by a few powers of ten.", "at_100_C": {"easiest direction": {"r²SCAN": -4.0, "PBEsol": -4.3, "RPBE": -3.2, "spread": 1.1}, "perfect crystal": {"r²SCAN": -15.1, "PBEsol": -21.0, "RPBE": -12.8, "spread": 8.2}}, "at_400_C": {"easiest direction": {"r²SCAN": 3.8, "PBEsol": 3.6, "RPBE": 4.2, "spread": 0.6}, "perfect crystal": {"r²SCAN": -2.4, "PBEsol": -5.6, "RPBE": -1.1, "spread": 4.5}}}}, "structures": {"of": "P in place of Rh, with one Rh vacancy, at the interface, relaxed in r²SCAN", "cell_A": [[10.7495, 0.0, 0.0], [-5.3747, 9.3093, 0.0], [-5.3747, 3.1031, 21.6533]], "interface_at_z_A": 10.83, "symbols": "Ti Ti Ti Ti Ti Ti Ti Ti Ti Ti Ti Ti Ti N N N N N N N N N N N N N Rh Rh Rh Rh Rh Rh Rh Rh Rh Rh Rh Rh Rh Rh Rh Rh N N N N N N N N N N N N N Ti Ti Ti Ti Ti Ti Ti Ti Ti Ti Ti Ti Ti N N N N N N N N N N N N N Ti Ti Ti Ti Ti Ti Ti Ti Ti Ti Ti Ti Ti N N N N N N N N N N N N N Rh Rh Rh Rh Rh Rh Rh Rh Rh Rh Rh Rh Rh Rh Rh Rh Rh Rh Rh Rh Rh Rh Rh Rh Rh Rh Rh Rh Rh Rh Rh Rh Rh Rh Rh Rh Rh Rh Rh Rh Rh Rh Rh Rh Rh Rh Rh Rh Rh Rh Rh Rh Rh Rh Rh Rh Rh Rh Rh Rh Rh Rh Rh Rh Rh Rh Rh Rh Rh Rh Rh Rh Rh Rh Rh Rh Rh Rh P", "lowest_form_A": [[-1.63, 6.72, 17.83], [-3.73, 8.83, 17.93], [-4.52, 5.94, 17.79], [-5.84, 10.97, 17.79], [-6.61, 8.07, 17.83], [3.3, 5.22, 17.79], [-2.48, 3.81, 17.78], [-8.7, 10.27, 17.78], [1.26, 7.42, 17.79], [0.38, 4.55, 17.79], [5.37, 3.11, 17.78], [-0.82, 9.6, 17.79], [-2.95, 11.71, 17.83], [-3.28, 7.12, 18.84], [-5.44, 9.3, 18.84], [-6.2, 6.38, 18.72], [-7.46, 11.47, 18.85], [2.49, 8.59, 18.72], [1.65, 5.73, 18.67], [-4.15, 4.29, 18.85], [0.42, 10.74, 18.85], [-0.37, 7.92, 18.72], [-1.25, 5.03, 18.72], [3.7, 3.57, 18.72], [-2.47, 10.08, 18.84], [0.76, 2.89, 18.72], [-5.03, 3.46, 20.6], [-6.44, 5.83, 20.63], [-7.84, 8.12, 20.63], [-9.17, 10.39, 20.6], [-2.36, 3.34, 20.6], [-3.79, 5.76, 20.55], [-5.13, 8.16, 20.62], [-6.36, 10.42, 20.55], [0.4, 3.37, 20.63], [-1.06, 5.63, 20.63], [-2.45, 7.96, 20.62], [-3.61, 10.38, 20.62], [3.08, 3.44, 20.63], [1.65, 5.73, 20.65], [0.23, 7.99, 20.63], [-1.03, 10.32, 20.55], [-2.05, 2.22, 11.76], [-4.14, 4.39, 11.71], [0.39, 10.78, 11.62], [4.57, 6.51, 11.83], [3.7, 3.62, 11.76], [-2.51, 10.08, 11.7], [2.51, 8.62, 11.79], [1.65, 5.77, 11.84], [0.79, 2.92, 11.82], [-5.4, 9.35, 11.83], [-0.42, 7.93, 11.8], [-1.25, 5.11, 11.82], [-3.35, 7.25, 11.82], [-0.85, 3.44, 12.72], [-2.92, 5.58, 12.73], [7.0, 2.71, 12.6], [-4.98, 7.71, 12.84], [4.94, 4.81, 12.67], [4.13, 1.94, 12.68], [-7.03, 9.87, 12.74], [2.91, 6.96, 12.72], [2.06, 4.09, 12.72], [-4.15, 10.56, 12.74], [0.85, 9.12, 12.66], [-0.0, 6.28, 12.73], [-2.08, 8.41, 12.72], [-2.5, 3.86, 14.05], [-4.55, 6.0, 14.09], [5.37, 3.14, 14.02], [-6.63, 8.15, 14.1], [3.3, 5.28, 14.08], [2.47, 2.42, 14.06], [2.04, 10.3, 14.03], [1.23, 7.44, 14.08], [0.4, 4.57, 14.09], [-5.8, 11.02, 14.09], [-0.84, 9.59, 14.05], [-1.66, 6.73, 14.09], [-3.73, 8.88, 14.1], [-1.27, 5.06, 15.27], [-3.31, 7.21, 15.31], [-4.15, 4.32, 15.24], [-5.38, 9.33, 15.32], [-6.2, 6.45, 15.28], [3.72, 3.58, 15.26], [-7.48, 11.5, 15.25], [2.49, 8.63, 15.26], [1.64, 5.75, 15.26], [0.8, 2.89, 15.27], [0.42, 10.77, 15.23], [-0.42, 7.93, 15.26], [-2.5, 10.06, 15.29], [-2.9, 5.5, 16.47], [-4.96, 7.66, 16.51], [4.96, 4.78, 16.46], [-7.05, 9.82, 16.48], [2.89, 6.94, 16.44], [2.06, 4.07, 16.43], [-3.73, 2.64, 16.47], [0.81, 9.1, 16.45], [-0.01, 6.23, 16.44], [-0.85, 3.36, 16.46], [-1.24, 11.24, 16.47], [-2.08, 8.38, 16.5], [-4.14, 10.52, 16.5], [-3.73, 8.81, 1.15], [0.29, 1.84, 1.13], [-1.06, 4.19, 1.15], [-2.39, 6.51, 1.13], [-1.02, 8.82, 1.13], [2.98, 1.8, 1.13], [1.61, 4.14, 1.13], [0.31, 6.52, 1.14], [1.68, 8.81, 1.15], [5.69, 1.82, 1.15], [4.32, 4.11, 1.14], [3.02, 6.45, 1.13], [4.36, 8.8, 1.13], [8.37, 1.83, 1.15], [7.02, 4.15, 1.15], [5.68, 6.46, 1.13], [-2.38, 8.02, 3.32], [1.64, 1.03, 3.31], [0.31, 3.36, 3.32], [-1.03, 5.69, 3.34], [0.3, 8.01, 3.33], [4.33, 1.04, 3.32], [2.99, 3.36, 3.33], [1.65, 5.68, 3.33], [2.99, 8.0, 3.32], [7.02, 1.02, 3.32], [5.69, 3.35, 3.33], [4.34, 5.68, 3.31], [-5.07, 8.01, 3.31], [-1.04, 1.02, 3.32], [-2.37, 3.36, 3.33], [-3.71, 5.69, 3.31], [-1.04, 7.22, 5.53], [-2.37, 9.56, 5.49], [1.66, 2.56, 5.52], [0.31, 4.89, 5.52], [1.64, 7.22, 5.52], [0.29, 9.55, 5.51], [4.35, 2.57, 5.52], [3.0, 4.89, 5.52], [4.34, 7.2, 5.48], [2.97, 9.54, 5.48], [7.04, 2.54, 5.51], [5.7, 4.86, 5.48], [-3.71, 7.21, 5.49], [-5.07, 9.54, 5.5], [-1.02, 2.55, 5.52], [-2.37, 4.87, 5.52], [0.28, 6.42, 7.72], [-1.1, 8.77, 7.72], [3.04, 1.82, 7.71], [1.67, 4.11, 7.71], [2.98, 6.43, 7.7], [1.58, 8.75, 7.7], [5.68, 1.8, 7.72], [4.39, 4.14, 7.73], [5.72, 6.37, 7.64], [4.31, 8.73, 7.64], [8.39, 1.69, 7.71], [-3.69, 4.01, 7.7], [-2.38, 6.37, 7.72], [-3.71, 8.75, 7.65], [0.34, 1.74, 7.72], [-1.02, 4.04, 7.72], [1.64, 5.67, 9.86], [0.09, 7.95, 9.88], [-0.92, 10.48, 9.91], [3.12, 3.43, 9.86], [4.43, 5.97, 9.9], [2.8, 8.05, 9.9], [1.59, 10.34, 9.85], [-3.76, 5.22, 9.92], [-6.08, 9.9, 10.0], [-2.22, 3.05, 9.92], [-1.08, 5.52, 9.88], [-2.83, 7.71, 9.94], [-3.48, 10.28, 9.92], [0.43, 3.22, 9.88], [-5.08, 7.92, 9.38]], "top_of_the_easiest_route_A": [[-1.63, 6.72, 17.83], [-3.73, 8.83, 17.93], [-4.52, 5.94, 17.79], [-5.84, 10.97, 17.79], [-6.61, 8.07, 17.83], [3.3, 5.22, 17.79], [-2.48, 3.81, 17.78], [-8.7, 10.27, 17.78], [1.26, 7.42, 17.79], [0.38, 4.55, 17.79], [5.37, 3.11, 17.78], [-0.82, 9.6, 17.79], [-2.95, 11.71, 17.83], [-3.28, 7.12, 18.84], [-5.44, 9.3, 18.84], [-6.2, 6.38, 18.72], [-7.46, 11.47, 18.85], [2.49, 8.59, 18.72], [1.65, 5.73, 18.67], [-4.15, 4.29, 18.85], [0.42, 10.74, 18.85], [-0.37, 7.92, 18.72], [-1.25, 5.03, 18.72], [3.7, 3.57, 18.72], [-2.47, 10.08, 18.84], [0.76, 2.89, 18.72], [-5.03, 3.46, 20.6], [-6.44, 5.83, 20.63], [-7.84, 8.12, 20.63], [-9.17, 10.39, 20.6], [-2.36, 3.34, 20.6], [-3.79, 5.76, 20.55], [-5.13, 8.16, 20.62], [-6.36, 10.42, 20.55], [0.4, 3.37, 20.63], [-1.06, 5.63, 20.63], [-2.45, 7.96, 20.62], [-3.61, 10.38, 20.62], [3.08, 3.44, 20.63], [1.65, 5.73, 20.65], [0.23, 7.99, 20.63], [-1.03, 10.32, 20.55], [-2.08, 2.18, 11.69], [-4.19, 4.36, 11.68], [0.36, 10.78, 11.72], [4.51, 6.47, 11.78], [3.63, 3.59, 11.84], [-2.55, 10.07, 11.82], [2.42, 8.63, 11.73], [1.6, 5.78, 11.81], [0.77, 2.91, 11.81], [-5.42, 9.32, 11.66], [-0.5, 7.98, 11.66], [-1.29, 5.1, 11.8], [-3.36, 7.2, 11.68], [-0.89, 3.42, 12.68], [-2.97, 5.55, 12.73], [7.0, 2.66, 12.66], [-5.01, 7.68, 12.74], [4.89, 4.8, 12.69], [4.07, 1.91, 12.79], [-7.07, 9.84, 12.68], [2.86, 6.98, 12.69], [1.99, 4.11, 12.72], [-4.19, 10.53, 12.73], [0.8, 9.12, 12.72], [-0.06, 6.32, 12.66], [-2.14, 8.39, 12.75], [-2.51, 3.85, 14.04], [-4.58, 6.0, 14.06], [5.36, 3.13, 14.04], [-6.65, 8.14, 14.05], [3.27, 5.28, 14.08], [2.43, 2.41, 14.09], [2.04, 10.3, 14.03], [1.2, 7.44, 14.05], [0.37, 4.57, 14.08], [-5.83, 10.99, 14.06], [-0.87, 9.58, 14.07], [-1.69, 6.73, 14.06], [-3.77, 8.86, 14.08], [-1.28, 5.05, 15.25], [-3.33, 7.19, 15.3], [-4.16, 4.3, 15.24], [-5.4, 9.32, 15.29], [-6.22, 6.45, 15.26], [3.7, 3.58, 15.27], [-7.48, 11.49, 15.24], [2.47, 8.63, 15.25], [1.62, 5.76, 15.24], [0.79, 2.88, 15.26], [0.4, 10.77, 15.26], [-0.44, 7.93, 15.26], [-2.53, 10.04, 15.3], [-2.92, 5.5, 16.47], [-4.98, 7.66, 16.5], [4.95, 4.78, 16.46], [-7.06, 9.81, 16.46], [2.88, 6.94, 16.43], [2.04, 4.07, 16.43], [-3.74, 2.64, 16.47], [0.81, 9.09, 16.45], [-0.02, 6.23, 16.43], [-0.86, 3.35, 16.45], [-1.26, 11.24, 16.47], [-2.1, 8.37, 16.5], [-4.16, 10.51, 16.5], [-3.71, 8.81, 1.16], [0.31, 1.84, 1.14], [-1.04, 4.18, 1.16], [-2.38, 6.51, 1.13], [-1.0, 8.82, 1.14], [2.99, 1.81, 1.14], [1.63, 4.14, 1.14], [0.32, 6.52, 1.14], [1.71, 8.82, 1.16], [5.71, 1.82, 1.16], [4.34, 4.12, 1.15], [3.04, 6.46, 1.14], [4.38, 8.81, 1.14], [8.39, 1.84, 1.16], [7.04, 4.16, 1.15], [5.7, 6.47, 1.14], [-2.35, 8.02, 3.32], [1.68, 1.04, 3.32], [0.33, 3.38, 3.33], [-1.0, 5.7, 3.35], [0.34, 8.01, 3.32], [4.37, 1.04, 3.32], [3.03, 3.38, 3.33], [1.69, 5.7, 3.34], [3.04, 8.01, 3.34], [7.06, 1.03, 3.35], [5.72, 3.37, 3.33], [4.38, 5.7, 3.33], [-5.03, 8.02, 3.33], [-1.0, 1.03, 3.34], [-2.34, 3.37, 3.35], [-3.68, 5.7, 3.34], [-0.99, 7.23, 5.53], [-2.33, 9.56, 5.51], [1.67, 2.6, 5.47], [0.35, 4.91, 5.53], [1.69, 7.24, 5.52], [0.36, 9.56, 5.52], [4.4, 2.58, 5.49], [3.06, 4.91, 5.54], [4.4, 7.23, 5.54], [3.04, 9.56, 5.55], [7.08, 2.58, 5.53], [5.75, 4.9, 5.54], [-3.66, 7.22, 5.55], [-5.0, 9.55, 5.54], [-0.99, 2.56, 5.53], [-2.33, 4.89, 5.55], [0.35, 6.44, 7.74], [-0.96, 8.72, 7.74], [3.02, 1.82, 7.59], [1.72, 4.14, 7.71], [3.04, 6.46, 7.72], [1.7, 8.75, 7.72], [5.8, 1.75, 7.74], [4.45, 4.16, 7.71], [5.79, 6.45, 7.75], [4.42, 8.75, 7.75], [8.46, 1.73, 7.75], [-3.64, 4.07, 7.78], [-2.3, 6.4, 7.76], [-3.61, 8.74, 7.73], [0.4, 1.76, 7.72], [-0.95, 4.06, 7.72], [1.69, 5.71, 9.84], [3.22, 3.43, 9.9], [4.4, 5.81, 9.89], [2.95, 8.07, 9.86], [0.33, 9.26, 10.06], [5.95, 2.99, 10.11], [-3.67, 5.52, 9.98], [-4.89, 8.03, 9.93], [-6.28, 10.23, 9.94], [-2.21, 3.15, 9.89], [-0.96, 5.5, 9.88], [-2.1, 7.84, 10.05], [-3.33, 10.26, 9.95], [0.51, 3.24, 9.88], [-1.14, 10.73, 9.39]]}, "run_times": ["search for forms and paths on the learned potential PET-MAD, 23 runs (107 to 187 atoms): 2 to 1,691 s each on 8 vCPUs (AMD EPYC, Intel Xeon).", "search for forms and paths on the learned potential PET-MAD, 2 runs (186 to 188 atoms): 2,694 to 4,174 s each on 16 vCPUs (AMD EPYC).", "force constants on the learned potential PET-MAD, from which DFT's optimiser starts, 11 runs (186 to 187 atoms): 57 to 689 s each on 8 vCPUs (AMD EPYC, Intel Xeon).", "r²SCAN relaxations of forms, paths and saddles in the DFT code, 14 runs (186 to 187 atoms): 13 to 206 s each on one H100.", "r²SCAN single point, with a search for lower electronic states, in the DFT code, 17 runs (107 to 187 atoms): 36 to 221 s each on one H100.", "PBEsol stresses of the perfect crystal, for its lattice, in the DFT code (1 atoms): 6 s on 16 vCPUs (AMD EPYC).", "PBEsol single point, with a search for lower electronic states, in the DFT code, 9 runs (107 to 187 atoms): 21 to 52 s each on one H100.", "RPBE stresses of the perfect crystal, for its lattice, in the DFT code (1 atoms): 5 s on 16 vCPUs (AMD EPYC).", "RPBE single point, with a search for lower electronic states, in the DFT code, 9 runs (107 to 187 atoms): 23 to 58 s each on one H100.", "r²SCAN single point, with a search for lower electronic states, in the DFT code (187 atoms): 118 s on one H200.", "PBEsol single point, with a search for lower electronic states, in the DFT code, 2 runs (108 to 187 atoms): 21 to 64 s each on one H200.", "RPBE single point, with a search for lower electronic states, in the DFT code, 2 runs (108 to 187 atoms): 22 to 79 s each on one H200.", "r²SCAN relaxations of forms, paths and saddles in the DFT code, 11 runs (107 to 109 atoms): 195 to 2,168 s each on 8 vCPUs (AMD EPYC, Intel Xeon)."]}